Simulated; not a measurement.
{"material": "Fd-3m Gd₂Sn₂O₇(110) on Pa-3 MgTe₂(110)", "family": "junctions of semiconductors and insulators", "design": {"substrate": "MgTe2", "film": "Gd2Sn2O7", "fit": 1}, "method": "One abrupt interface between two stoichiometric slabs in vacuum, at 0 K, with the film strained to the substrate. Indices are on the axes of each space group's standard setting. Each crystal was relaxed beforehand in r²SCAN+rVV10 in VASP. The learned potential PET-MAD ranked its faces and endings, and with D3 chose the arrangement, and but for magnetic metals and some other magnets set the film's thinning and inner displacements and each slab's far face, which DFT holds as they are. r²SCAN+rVV10 in our DFT code (PAW, 480 eV, dipole correction) relaxed up to 6 Å on each side of the interface, and the same atoms of each slab alone, for up to three pairs of endings. The values are those of the pair with the highest work of separation less the cost of its two cuts, which is the potential's less what the bare slabs gain in DFT. Band edges are those of the unstrained bulk crystals in HSE06, plus any spin–orbit shift from r²SCAN in VASP, lined up by the atoms' potentials in each slab's middle, and followed to the interface along any field there.", "check_against_measurements": {"summary": "The valence offsets were compared with published measurements on 103 pairs, whatever face was measured, and the conduction offsets on 40, many of them derived from measured gaps. They were 0.91 and 0.93 eV off (root mean square). Half of the valence offsets were within 0.38 eV, but 19 missed by over 1 eV, and the worst by 3.9 eV. Sorted afterwards, those with a face that is said to be made neutral by a partly filled plane, or with a warning of a field, did no better than predicting no change, and those with a gap of over 6 eV were about 1.2 eV off. The work and the dipole are unchecked. About a fifth of the library was added after this comparison: most of its magnets, ordered alloys and semimetals, every crystal of over 24 atoms, and those with Pr, Nd or a noble gas.", "properties": {"valence offset": {"bar": "missed, with a mean error in a change of 0.92 eV, against a bar of 0.35 and 1.76 for predicting no change", "least_change_taken_as_resolved": "0.95 eV"}, "conduction offset": {"bar": "missed, with a mean error in a change of 0.70 eV, against a bar of 0.35 and 1.42 for predicting no change", "least_change_taken_as_resolved": "0.95 eV"}}}, "known_limit": "Where our DFT code holds a lanthanide's 4f shell in the core, it uses pslibrary's PAW files with an added f projector. That projector was set by agreement with VASP, so a repeat in VASP isn't wholly independent.", "warnings": ["The 4f electrons of Gd are held in the core, as for a trivalent atom, by pslibrary's PAW files with an added f projector that was set by agreement with VASP.", "Nothing tests how far the two crystals would react in time, or whether this interface could be grown. Other faces, endings or oxygen contents can give very different values."], "caution": "Some of these results are doubtful; see the notes after them.", "substrate": {"formula": "MgTe2", "space_group": "Pa-3", "lattice_lengths_A": [7.043, 7.043, 7.043], "face": "(110)", "cells_in_the_ending": 1, "outer_planes_before_relaxing": "Te, Mg₂Te₂ at 1.1 Å, Te₂ at 2.4 Å (the cut goes through a plane of Te₂, and leaves it partly filled, with Te)", "on_the_relaxed_bare_face": "each element's outermost atom lies at a depth of 0.0 Å for Te and 1.5 Å for Mg", "hse06_gap_eV": 1.74, "r2scan_rvv10_gap_without_spin_orbit_coupling_eV": 1.33, "spin_orbit_coupling_included": true, "bare_ionisation_energy_eV": 5.43, "bare_electron_affinity_eV": 3.69}, "film": {"formula": "Gd2Sn2O7", "space_group": "Fd-3m", "lattice_lengths_A": [10.43, 10.43, 10.43], "face": "(110)", "cells_in_the_ending": 1, "outer_planes_before_relaxing": "GdSnO₂, O₂ at 0.6 Å, Gd₂Sn₂O₆ at 2.1 Å (the cut goes through a plane of Gd₂Sn₂O₄, and leaves it partly filled, with GdSnO₂)", "on_the_relaxed_bare_face": "each element's outermost atom lies at a depth of 0.0 Å for O, 0.2 Å for Gd and 0.3 Å for Sn", "note": "The lattice lengths are the unstrained crystal's, and the bare levels the strained film's.", "hse06_gap_eV": 4.56, "r2scan_rvv10_gap_without_spin_orbit_coupling_eV": 3.6, "spin_orbit_coupling_included": true, "bare_ionisation_energy_eV": 7.03, "bare_electron_affinity_eV": 2.47}, "fit": "1 cell of Gd₂Sn₂O₇(110) on 1 of MgTe₂(110), with [1-10] along [001], in 70.2 Å² and 164 atoms; the film is strained by −4.5% and −4.5% in the plane and +3.7% along its normal", "values": {"valence_offset_eV": -1.88, "conduction_offset_eV": 0.93, "work_of_separation_J_per_m2": 0.76, "shortest_distance_across_A": 1.95, "interface_dipole_eV": -0.28, "alignment": "straddling (type I), with the lower conduction edge in MgTe₂ and the higher valence edge in MgTe₂"}, "standard_errors": {}, "definitions": {"valence_offset_eV": "The film's valence edge less the substrate's.", "conduction_offset_eV": "The film's conduction edge less the substrate's.", "work_of_separation_J_per_m2": "The energy to part the interface into two relaxed slabs, with the film still strained.", "shortest_distance_across_A": "The shortest distance between an atom of the substrate and one of the film.", "interface_dipole_eV": "How far joining raises the film's levels against the substrate's, from where a common vacuum level puts them."}, "search": ["the learned potential PET-MAD, with D3's dispersion, relaxed 32 placings, and has a work of separation of 0.79 J/m² for this one", "MgTe₂ ends, before relaxing and in one cell of its face, in Te, Mg₂Te₂ at 1.1 Å, Te₂ at 2.4 Å (the cut goes through a plane of Te₂, and leaves it partly filled, with Te)", "Gd₂Sn₂O₇ ends, before relaxing and in one cell of its face, in GdSnO₂, O₂ at 0.6 Å, Gd₂Sn₂O₆ at 2.1 Å (the cut goes through a plane of Gd₂Sn₂O₄, and leaves it partly filled, with GdSnO₂)", "the potential has no spin, and was given Y in place of Gd"], "other_endings": [], "bonding": "shortest distance across 1.95 Å (O–Mg, the film's atom first); contacts within 1.17 times their covalent radii and 0.7 Å of both atoms' shortest: O–Mg 2.9 per nm² at 1.95–1.96 Å, Sn–Te 2.9 per nm² at 2.84–3.22 Å, Gd–Te 4.3 per nm² at 3.64–3.87 Å", "structure": {"cell_A": [[7.043, 0.0, 0.0], [0.0, 9.96, 0.0], [0.0, 0.0, 56.0]], "symbols": "Te Mg Mg Te Te Te Te Mg Mg Te Te Te Te Mg Mg Te Te Te Te Mg Mg Te Te Te Te Mg Mg Te Te Te Te Mg Mg Te Te Te Te Mg Mg Te Te Te Te Mg Mg Te Te Te Te Mg Mg Te Te Te O O Gd Sn O O Gd Gd Sn Sn O O O O O O O O O O Gd Gd Sn Sn O O O O Gd Gd Sn Sn O O O O O O O O O O Gd Gd Sn Sn O O O O Gd Gd Sn Sn O O O O O O O O O O Gd Gd Sn Sn O O O O Gd Gd Sn Sn O O O O O O O O O O Gd Gd Sn Sn O O O O Gd Gd Sn Sn O O O O O O O O Gd Sn O O", "substrate_atoms": 54, "positions_from_the_learned_potential_A": [[4.68, 4.92, 6.86], [6.94, 0.11, 8.49], [7.02, 5.01, 8.4], [2.59, 1.09, 8.01], [4.37, 8.89, 7.93], [2.85, 5.05, 8.96], [6.17, 2.6, 9.49], [3.57, 7.52, 10.43], [3.38, 2.48, 10.48], [6.23, 6.39, 10.69], [0.88, 8.56, 10.61], [0.77, 2.49, 11.74], [4.3, 0.02, 11.89], [0.0, 4.98, 13.04], [0.0, 0.0, 13.04], [2.72, 6.11, 13.04], [4.32, 3.85, 13.04], [2.72, 0.0, 14.16], [6.25, 7.47, 14.4], [3.52, 2.49, 15.53], [3.52, 7.47, 15.53], [6.25, 1.36, 15.53], [0.8, 3.62, 15.53], [0.8, 7.47, 16.65], [4.32, 4.98, 16.89], [0.0, 0.0, 18.02], [0.0, 4.98, 18.02], [2.72, 1.13, 18.02], [4.32, 8.83, 18.02], [2.72, 4.98, 19.14], [6.25, 2.49, 19.38], [3.52, 7.47, 20.51], [3.52, 2.49, 20.51], [6.25, 6.34, 20.51], [0.8, 8.6, 20.51], [0.8, 2.49, 21.64], [4.32, 0.0, 21.87], [0.0, 4.98, 23.0], [0.0, 0.0, 23.0], [2.72, 6.11, 23.0], [4.32, 3.85, 23.0], [2.71, 0.01, 24.11], [6.26, 7.45, 24.29], [3.46, 2.58, 25.55], [3.53, 7.22, 25.42], [6.25, 1.51, 25.55], [0.76, 3.8, 25.52], [0.88, 7.6, 26.49], [4.29, 4.91, 27.2], [0.22, 0.23, 27.84], [7.02, 5.47, 28.23], [2.9, 1.33, 28.11], [4.42, 8.96, 27.34], [2.44, 4.2, 29.21], [3.7, 9.66, 49.14], [7.04, 9.66, 49.14], [1.85, 8.25, 48.86], [5.37, 8.54, 48.87], [6.8, 7.08, 48.7], [3.93, 7.08, 48.69], [0.1, 0.83, 47.07], [3.58, 0.83, 47.07], [7.04, 5.81, 47.13], [3.7, 5.81, 47.13], [1.84, 9.25, 47.01], [5.37, 1.97, 46.94], [5.37, 4.78, 47.28], [1.85, 6.03, 47.75], [5.37, 9.14, 46.97], [1.84, 2.26, 47.11], [6.96, 7.04, 45.52], [0.31, 4.57, 45.54], [3.38, 4.57, 45.53], [3.77, 7.04, 45.52], [5.37, 3.24, 45.22], [1.85, 8.39, 45.02], [5.37, 8.26, 45.17], [1.85, 3.28, 45.3], [3.86, 9.53, 44.84], [3.34, 2.05, 44.84], [0.35, 2.05, 44.84], [6.88, 9.53, 44.84], [3.61, 5.79, 43.27], [0.08, 5.79, 43.27], [3.61, 0.81, 43.27], [0.08, 0.81, 43.27], [5.37, 4.49, 43.27], [1.85, 7.08, 43.27], [1.85, 9.84, 43.27], [5.37, 1.73, 43.27], [1.85, 4.15, 43.27], [5.37, 7.43, 43.27], [3.35, 2.03, 41.65], [3.86, 9.55, 41.65], [6.88, 9.55, 41.65], [0.33, 2.03, 41.64], [1.85, 8.28, 41.36], [5.37, 3.3, 41.36], [1.85, 3.3, 41.36], [5.37, 8.28, 41.36], [0.34, 4.57, 41.07], [6.88, 7.01, 41.07], [3.86, 7.01, 41.07], [3.36, 4.56, 41.07], [0.08, 0.81, 39.44], [3.61, 0.81, 39.44], [0.08, 5.79, 39.45], [3.61, 5.79, 39.44], [1.84, 9.47, 39.45], [5.37, 2.1, 39.44], [5.37, 4.86, 39.44], [1.85, 6.71, 39.45], [5.37, 9.13, 39.44], [1.84, 2.45, 39.44], [6.88, 7.01, 37.82], [0.34, 4.57, 37.82], [3.36, 4.57, 37.82], [3.86, 7.01, 37.82], [5.37, 3.3, 37.53], [1.85, 8.28, 37.53], [5.37, 8.28, 37.53], [1.85, 3.3, 37.53], [3.86, 9.55, 37.24], [3.36, 2.03, 37.24], [0.34, 2.03, 37.24], [6.88, 9.55, 37.24], [3.6, 5.75, 35.69], [0.1, 5.77, 35.74], [3.62, 0.81, 35.62], [0.08, 0.82, 35.62], [5.38, 4.49, 35.61], [1.89, 7.07, 35.72], [1.85, 9.84, 35.58], [5.36, 1.73, 35.65], [1.82, 4.17, 35.57], [5.3, 7.42, 35.67], [3.3, 2.09, 34.09], [3.94, 9.56, 33.94], [6.82, 9.57, 33.98], [0.32, 2.07, 34.05], [1.86, 8.26, 33.83], [5.39, 3.35, 33.62], [1.79, 3.33, 33.61], [5.4, 8.18, 33.79], [0.3, 4.54, 33.17], [7.02, 6.92, 33.79], [3.81, 6.97, 33.45], [3.35, 4.51, 33.26], [0.1, 0.85, 31.94], [3.48, 0.98, 32.02], [6.94, 6.1, 31.88], [3.59, 5.8, 31.74], [1.8, 9.43, 31.98], [5.35, 1.96, 31.98], [5.36, 4.93, 31.64], [1.78, 6.73, 31.73], [6.0, 8.04, 31.82], [1.74, 2.33, 31.75], [6.89, 6.69, 29.76], [3.87, 6.93, 30.09], [2.09, 8.39, 30.17], [5.46, 8.25, 29.88], [4.01, 9.52, 30.48], [0.04, 9.6, 29.69]], "relaxed_positions_A": [[4.68, 4.92, 6.86], [6.94, 0.11, 8.49], [7.02, 5.01, 8.4], [2.59, 1.09, 8.01], [4.37, 8.89, 7.93], [2.85, 5.05, 8.96], [6.17, 2.6, 9.49], [3.57, 7.52, 10.43], [3.38, 2.48, 10.48], [6.23, 6.39, 10.69], [0.88, 8.56, 10.61], [0.77, 2.49, 11.74], [4.3, 0.02, 11.89], [0.0, 4.98, 13.04], [0.0, 0.0, 13.04], [2.72, 6.11, 13.04], [4.32, 3.85, 13.04], [2.72, 0.0, 14.16], [6.25, 7.47, 14.4], [3.52, 2.49, 15.53], [3.52, 7.47, 15.53], [6.25, 1.36, 15.53], [0.8, 3.62, 15.53], [0.8, 7.47, 16.65], [4.32, 4.98, 16.89], [0.0, 0.0, 18.02], [0.0, 4.98, 18.02], [2.72, 1.13, 18.02], [4.32, 8.83, 18.02], [2.72, 4.98, 19.14], [6.25, 2.49, 19.38], [3.52, 7.47, 20.51], [3.52, 2.49, 20.51], [6.25, 6.34, 20.51], [0.8, 8.6, 20.51], [0.8, 2.49, 21.64], [4.32, 0.0, 21.87], [0.0, 4.98, 23.0], [0.0, 0.0, 23.0], [2.72, 6.11, 23.0], [4.32, 3.85, 23.0], [2.71, 0.01, 24.12], [6.25, 7.46, 24.32], [3.45, 2.56, 25.56], [3.54, 7.22, 25.42], [6.26, 1.5, 25.54], [0.74, 3.8, 25.54], [0.89, 7.57, 26.52], [4.28, 4.89, 27.23], [0.21, 0.23, 27.84], [7.0, 5.47, 28.27], [2.91, 1.35, 28.19], [4.4, 8.95, 27.38], [2.44, 4.19, 29.25], [3.7, 9.66, 49.2], [7.05, 9.66, 49.2], [1.85, 8.26, 48.92], [5.38, 8.55, 48.92], [6.81, 7.08, 48.75], [3.94, 7.08, 48.75], [0.11, 0.83, 47.12], [3.59, 0.83, 47.12], [7.05, 5.82, 47.18], [3.7, 5.82, 47.18], [1.85, 9.25, 47.06], [5.37, 1.98, 47.0], [5.38, 4.79, 47.33], [1.85, 6.04, 47.8], [5.38, 9.15, 47.03], [1.85, 2.26, 47.16], [6.97, 7.04, 45.57], [0.32, 4.57, 45.59], [3.39, 4.57, 45.59], [3.78, 7.04, 45.57], [5.38, 3.24, 45.27], [1.85, 8.4, 45.08], [5.38, 8.26, 45.22], [1.86, 3.28, 45.35], [3.87, 9.53, 44.9], [3.35, 2.05, 44.9], [0.36, 2.06, 44.89], [6.88, 9.53, 44.89], [3.62, 5.79, 43.32], [0.09, 5.79, 43.32], [3.62, 0.81, 43.33], [0.09, 0.81, 43.33], [5.38, 4.49, 43.33], [1.85, 7.09, 43.32], [1.85, 9.85, 43.32], [5.38, 1.74, 43.33], [1.85, 4.15, 43.33], [5.38, 7.43, 43.33], [3.36, 2.03, 41.7], [3.87, 9.55, 41.7], [6.89, 9.55, 41.7], [0.34, 2.03, 41.7], [1.85, 8.28, 41.42], [5.38, 3.3, 41.41], [1.85, 3.3, 41.41], [5.38, 8.28, 41.41], [0.34, 4.57, 41.13], [6.89, 7.01, 41.13], [3.87, 7.01, 41.12], [3.36, 4.57, 41.12], [0.09, 0.81, 39.5], [3.61, 0.81, 39.5], [0.09, 5.79, 39.5], [3.62, 5.79, 39.5], [1.85, 9.47, 39.5], [5.38, 2.11, 39.5], [5.38, 4.87, 39.5], [1.86, 6.72, 39.5], [5.38, 9.13, 39.5], [1.85, 2.45, 39.5], [6.89, 7.01, 37.88], [0.35, 4.57, 37.88], [3.37, 4.57, 37.88], [3.87, 7.01, 37.87], [5.38, 3.3, 37.59], [1.85, 8.28, 37.59], [5.38, 8.28, 37.59], [1.86, 3.3, 37.59], [3.87, 9.55, 37.3], [3.36, 2.03, 37.3], [0.34, 2.03, 37.3], [6.89, 9.55, 37.3], [3.61, 5.75, 35.7], [0.12, 5.77, 35.76], [3.63, 0.82, 35.67], [0.09, 0.83, 35.67], [5.39, 4.47, 35.66], [1.9, 7.09, 35.74], [1.86, 9.85, 35.63], [5.37, 1.72, 35.69], [1.84, 4.15, 35.63], [5.31, 7.45, 35.71], [3.31, 2.1, 34.13], [3.95, 9.58, 33.97], [6.83, 9.59, 34.0], [0.33, 2.07, 34.09], [1.88, 8.29, 33.83], [5.41, 3.36, 33.64], [1.8, 3.32, 33.65], [5.41, 8.2, 33.82], [0.33, 4.58, 33.25], [7.02, 6.94, 33.82], [3.85, 6.97, 33.47], [3.35, 4.53, 33.31], [0.07, 0.82, 31.89], [3.48, 1.01, 32.0], [6.97, 6.12, 31.92], [3.62, 5.8, 31.78], [1.82, 9.42, 31.95], [5.36, 2.03, 31.92], [5.4, 4.95, 31.72], [1.81, 6.73, 31.76], [6.03, 8.05, 31.84], [1.71, 2.36, 31.79], [6.94, 6.68, 29.8], [3.91, 6.88, 30.11], [2.1, 8.34, 30.12], [5.48, 8.23, 29.9], [4.05, 9.47, 30.52], [0.03, 9.59, 29.68]], "largest_force_eV_per_A": 0.011}, "notes_on_the_results": {"warnings": ["MgTe₂'s bare levels, and so the dipole, are those of its partly filled plane, and may be far from a real surface's. So may the line-up, where the crystals hardly bond.", "In the slab of Gd₂Sn₂O₇, the elements' potentials have shifted from the bulk's by amounts that differ by 0.45 eV, and their mean places its edges.", "Gd₂Sn₂O₇'s bare levels, and so the dipole, are those of its partly filled plane, and may be far from a real surface's. So may the line-up, where the crystals hardly bond.", "The joined cell has rearranged, moving an atom of O in Gd₂Sn₂O₇ by 1.3 Å, and another search could end elsewhere."]}, "run_times": ["structure search with the learned potential PET-MAD and D3 (164 atoms): 500 s on 16 vCPUs (Intel Xeon).", "r²SCAN+rVV10 potentials and edges of a bulk crystal in our DFT code (12 atoms): 6 s on 16 vCPUs (AMD EPYC).", "HSE06 band edges of a bulk crystal in our DFT code (12 atoms): 18 s on 16 vCPUs (AMD EPYC).", "r²SCAN+rVV10 potentials and edges of a bulk crystal in our DFT code (22 atoms): 8 s on 16 vCPUs (AMD EPYC).", "HSE06 band edges of a bulk crystal in our DFT code (22 atoms): 67 s on 60 vCPUs (AMD EPYC).", "r²SCAN+rVV10 relaxation of a slab in our DFT code, 3 runs (110 to 164 atoms): 746 to 5,377 s each on 16 vCPUs (Intel Xeon).", "r²SCAN+rVV10 single point of a slab in our DFT code, 2 runs (110 to 164 atoms): 428 to 2,291 s each on 16 vCPUs (Intel Xeon).", "r²SCAN+rVV10 relaxation of a slab in our DFT code (54 atoms): 114 s on 16 vCPUs (Intel Xeon).", "r²SCAN+rVV10 single point of a slab in our DFT code (54 atoms): 93 s on 16 vCPUs (Intel Xeon)."]}